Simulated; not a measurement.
{"reaction": "In(CH3)2I + HI → In(CH3)I2 + CH4", "what": "Protolysis in the gas: the I of HI takes the place of CH3 on In, and that leaves with its H.", "about": "One reaction of two uncharged molecules in the gas. The first is a precursor for atomic layer or chemical vapour deposition, a fragment of one or the product of its earlier exchanges, and the other a co-reactant, etchant, by-product or radical that it may meet. Such reactions run where doses overlap, and are only analogues of those on a surface. The reaction was listed by rule, so the same pair may react faster in another way, and its molecules may never have been made. Each is taken as a monomer, though some, such as BH3 and many of Al's, dimerise. Formulas show which atoms are joined, and no multiple bonds.", "method": {"program": "PySCF 2.15.1, in Gaussian basis sets with density fitting. Elements beyond Kr have scalar-relativistic core potentials, and lighter ones no relativity.", "search": "The learned potential OrbMol-v2 searched each molecule's shapes, conformers and spins. It sought the path from random guesses with the bonds half made, and by drawing the free molecules together, and followed each saddle down on both sides. Isomers of one complex are taken to interconvert freely.", "structures": "The lowest few forms of each molecule and the lowest path's saddles were relaxed in ωB97X-D3(BJ), in def2-TZVP with def2-SVP on C and H. So were that path's intermediates, and the reactants' complex and the deepest one where the potential binds them by over 34 kJ/mol, in one whole spin. That functional also gave the harmonic vibrations (by finite differences), the dipoles, the Mayer bond orders and the Hirshfeld charges, whose free atoms are spherical, spin-restricted Hartree–Fock ones.", "energies": "Single points on those structures in def2-TZVPD, with no counterpoise correction. ωB97M-V is the main method, and each molecule has the spin that is lowest in it. Open shells are unrestricted, and so is a singlet saddle, pair's complex or molecule with a partly filled d shell, where ωB97X-D3(BJ) finds that lower. Those states were tested for stability only in that functional, from which the others start. The d⁰ molecules of Cr, Ru and Os were tested too, unless a doubt says otherwise, but are taken as open shells only where all four functionals prefer that by 8 kJ/mol or more, since exact exchange favours it. Other singlet molecules are restricted and untested. r²SCAN has no exact exchange, and usually puts barriers too low. Spin–orbit coupling is left out, but for the levels of free O, OH and halogen atoms, which are from separate first-order PBE0 runs in our DFT code.", "CCSD(T)": "On restricted Hartree–Fock orbitals with a frozen core, in def2-TZVPP, plus MP2's change on going to def2-QZVPP. It isn't extrapolated to a complete basis. Transition metals' outer s and p shells, and the d shells of Ga to Br and In to I, are correlated in these valence bases with no counterpoise correction, which overbinds their saddles and complexes (by up to 26 kJ/mol, or 39%, in a few tests in MP2).", "thermal_terms": "Ideal gases at 1 bar, of rigid rotors with unscaled harmonic vibrations, each in one conformer. The entropy of modes under about 100 cm⁻¹ is damped by Grimme's formula. All the methods share these terms.", "rates": "Transition-state theory from the free reactants over each saddle, with Eckart's tunnelling. That is in series with their meeting, as hard spheres 5 Å across, and with the products' parting, by detailed balance with such a meeting (or for a single product, with its falling apart at kT/h). They're forward rates, in the limit of high pressure, with any complex in a steady state. An error of 10 kJ/mol changes one eightfold at 300 °C. The shared entropies' error can be tenfold too, and isn't in the spread."}, "known_errors": ["Against measurements on small molecules, ωB97M-V missed three of our five marks. Its reaction enthalpies are off by 7 kJ/mol on average (8%) in 27 cases with no transition metal, which passed, and by 20 (24%) in 14 with one, which missed. Its 16 rates of abstraction are off threefold on average, which passed. Its 12 other rates are off twentyfold, and their changes between like cases by 106%, which missed. The worst are its only two of transition metals: Ti(NMe2)4 with NH3 is ten million times too slow, for no known reason, and Fe(CO)4 with H2, which changes spin, 20,000 times too fast. Its 20 activation energies are off by 7 kJ/mol (42%), which missed. In that order CCSD(T), which lacks that Ti case, is off by 6%, 16%, elevenfold, eightfold and 21%. Four more cases have no calculated rate. Nearly all the rates are of silanes and germanes, and none is of Mo, W, Ru, Rh or Ir, nor of an exchange between centres, a silylation, an addition to an oxo or a transfer of O.", "In 47 random cases with a rate, most of them small, a separate search from other random starts gave one over ten times higher in 1 (2%), by 300,000 times, and over ten times lower in 2.", "DFT refines only the potential's lowest saddle for a stage, unless that fails. "], "molecules": {"In(CH3)2I": {"spin": "singlet", "reacting_bonds": ["In–C 2.13 Å, order 1.06"], "charges_e": ["In +0.56"], "dipole_D": 3.48, "symmetry_number": 2}, "HI": {"spin": "singlet", "reacting_bonds": ["H–I 1.61 Å, order 0.99"], "dipole_D": 0.51, "symmetry_number": 1}, "In(CH3)I2": {"spin": "singlet", "reacting_bonds": ["In–I 2.62 Å, order 1.06"], "charges_e": ["In +0.49"], "dipole_D": 2.74, "symmetry_number": 2}, "CH4": {"spin": "singlet", "reacting_bonds": ["H–C 1.10 Å, order 1.00"], "dipole_D": 0.0, "symmetry_number": 12}}, "reaction_enthalpy_at_298_K_kJ_mol": {"ωB97M-V": -155.5, "PW6B95-D3(BJ)": -165.0, "PBE0-D3(BJ)": -161.0, "r²SCAN-D4": -162.1, "CCSD(T)": -158.1, "range": "9.5 kJ/mol, 6% of their mean size", "signs": "agree"}, "of_which_zero_point_kJ_mol": 11.9, "reaction_entropy_at_298_K_J_mol_K": -15.3, "ωB97M-V_reaction_free_energy_at_1_bar_kJ_mol": {"100 °C": -149.8, "200 °C": -148.1, "300 °C": -146.2, "400 °C": -144.1}, "paths": [{"whole_spin": "singlet", "tries": 192, "path": "The lowest found. A lower one may exist.", "stages": [{"saddle_between": "the reactants' complex and the products' complex, by descents in DFT", "imaginary_mode_cm-1": "978i", "enthalpy_over_the_free_reactants_at_298_K_kJ_mol": {"ωB97M-V": 38.0, "PW6B95-D3(BJ)": 29.4, "PBE0-D3(BJ)": 18.9, "r²SCAN-D4": 14.5, "CCSD(T)": 28.0, "range": "23.5 kJ/mol, 91% of their mean size", "signs": "agree"}, "of_which_zero_point_kJ_mol": -0.4, "entropy_at_298_K_J_mol_K": -141.5, "parting": ["In–C 2.26 Å, order 0.76", "H–I 1.79 Å, order 0.63"], "forming": ["In–I 2.96 Å, order 0.43", "H–C 1.64 Å, order 0.23"], "charge_on_the_first_reactants_atoms_e": 0.0, "structure_Å": "In 0.00 0.00 0.00; C -1.62 1.35 0.22; H -1.93 1.41 1.27; H -2.47 1.00 -0.39; H -1.32 2.36 -0.13; C 1.60 -0.17 1.58; H 2.27 0.56 1.09; H 2.23 -1.06 1.72; H 1.30 0.23 2.56; I 1.06 -0.77 -2.28; I -0.85 -2.53 1.28; H 0.51 -1.39 1.50"}]}], "rates": {"°C": [100, 200, 300, 400], "log10_rate_constant_cm3_per_molecule_and_s": {"ωB97M-V": [-18.9, -17.7, -16.9, -16.3], "PW6B95-D3(BJ)": [-17.7, -16.8, -16.2, -15.7], "PBE0-D3(BJ)": [-16.2, -15.6, -15.2, -14.9], "r²SCAN-D4": [-15.6, -15.2, -14.8, -14.5], "CCSD(T)": [-17.5, -16.6, -16.0, -15.6], "range": [3.3, 2.5, 2.1, 1.8]}, "ωB97M-V_log10_chance_per_collision": [-9.3, -8.2, -7.4, -6.8], "ωB97M-V_limited_at_300_°C_by": "a saddle", "ωB97M-V_tunnelling_factor_at_the_highest_saddle": [1.9, 1.5, 1.3, 1.2]}, "run_times": ["search over shapes, conformers and spins, with the learned potential OrbMol-v2, 4 runs (2 to 10 atoms): 7 to 22 s each on 4 vCPUs (AMD EPYC, Intel Xeon).", "ωB97X-D3(BJ) relaxations and vibrations, and single points in four functionals, in PySCF, 2 runs (7 to 10 atoms): 208 to 374 s each on 8 vCPUs (AMD EPYC).", "ωB97X-D3(BJ) relaxations and vibrations, and single points in four functionals, in PySCF, 2 runs (2 to 5 atoms): 11 to 15 s each on 4 vCPUs (AMD EPYC).", "search for a reaction's path, with the learned potential OrbMol-v2, 2 runs (12 atoms): 229 to 409 s each on 16 vCPUs (AMD EPYC).", "ωB97X-D3(BJ) saddle search and vibrations, and single points in four functionals, in PySCF (12 atoms): 1,600 s on 8 vCPUs (AMD EPYC).", "CCSD(T) in a triple-zeta basis, and MP2 in that and a quadruple-zeta one, in PySCF, 2 runs (10 to 12 atoms): 431 to 1,068 s each on 16 vCPUs (AMD EPYC, Intel Xeon).", "CCSD(T) in a triple-zeta basis, and MP2 in that and a quadruple-zeta one, in PySCF, 2 runs (2 to 5 atoms): 5 to 7 s each on 4 vCPUs (AMD EPYC).", "CCSD(T) in a triple-zeta basis, and MP2 in that and a quadruple-zeta one, in PySCF (7 atoms): 456 s on 8 vCPUs (AMD EPYC)."]}